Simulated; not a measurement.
{"film": "amorphous In–Zn oxide (In:Zn = 1:5)", "defect": "one added Cl", "series": "Added Cl atoms in amorphous In–Zn oxide (In:Zn = 1:5), from site to site", "method": "Plane-wave PAW DFT in our DFT code, at the one k-point (¼, ¼, ¼) and at the film's own fixed lattice. r²SCAN found the structures, with the middle of a smooth cutoff at 330 eV in the searches and then at 540 eV. HSE06, DD-PBE0 and HISS are single points at those structures, at 510 eV. DD-PBE0 has 1/ε∞ = 0.253 of exact exchange, by the film's calculated ε∞, and HISS is a double range-separated hybrid. An even number of electrons was relaxed without spin, and then tested for a lower magnetic state in r²SCAN, but not in the hybrids. \"HSE06, relaxed\" is no single point, but has each structure converged again in HSE06. At each charge DFT relaxed starting structures about the site. Where a first round of those gave a form of the wanted sort, with an even number of electrons, a learned potential proposed more. The lowest form of that sort was taken, which needn't be the lowest in the cell. Where hops were searched, it then settled, step by step, into any lower minimum that it reaches with its charge kept, either over less than 0.2 eV or, if that minimum is no hop away, by a way no higher than its lowest hop. The film wasn't annealed about it. Only the ion Cl⁻ was searched, between the film's atoms or in the place of an O that it pushes out. The first starts lay within about 3.5 Å of the chosen O, and were followed wherever they relaxed to. A hop moves the defect by over 1.5 Å, or changes which anions are bonded to each other. It keeps its charge all the way, and in r²SCAN has a barrier back of at least 0.15 eV. Ways on which the charge leaves for a band weren't aimed at, and don't count. A move of under 2.5 Å counts only if the ion both loses a metal and gains one. Changing places with an O was hardly searched. A hop may only cross the void that it's in, and leaving that can take several times as much, so the lowest doesn't show how mobile it is. A hop's barrier is r²SCAN's highest saddle over the start, with no zero-point energy or correction for images. Where it has several, those within 0.1 eV of that one were tested too, and some lower ones, as where its prefactor is large. Its rate adds the waiting time over any of them that lengthens the wait by a quarter or more in some method. An untested one may still be the slowest. A rate is along that one way, and counts no time in any minimum but the start. A hop's end may fall further. A single hop may be undone, so these aren't the activation energies of diffusion. Climbing-image nudged elastic bands (NEBs) ran towards the likeliest neighbouring minima. A saddle was sought at each hump, and any that converged was relaxed down both sides, until saddles, or NEBs with no hump, joined the two ends, or a few rounds had run. The lowest hops found are given, with each sort of end in turn. Rates are from harmonic transition-state theory with quantum modes and no thermal expansion, times Skodje and Truhlar's tunnelling factor for a parabolic barrier. A prefactor is one saddle's rate divided by exp(−barrier/kT), so it includes the zero-point energy, which the barrier leaves out. Every method's rate has r²SCAN's prefactor, in which any other mode within 15 cm⁻¹ of zero counts as 15. The modes are the whole cell's, at the lower cutoff. Structures and charges are r²SCAN's. A way that was still unjoined after a few rounds of NEBs was dropped, unless those put it under every joined hop, in which case more were run. In, Ga and Zn count as bonded to O, F or N within 2.65, 2.35 and 2.5 Å, and to Cl within 0.35 more. Two anions are bonded within 2.1 Å, or 2.3 with Cl. A metal's count of O leaves out an added O₂. Its bond to O is broken or made if it passes that length by 0.15 Å on both sides.", "film's_making": "The film is modelled by 6 cubic, periodic and stoichiometric cells of 150 atoms, with no surface and no hydrogen of their own. A learned potential cooled each from a melt, at 30 K/ps from 1,900 to 700 K, at no pressure. Most compositions were cooled more slowly, but those like this one then tend to crystallise. 2 more of this film's cells were dropped for beginning to crystallise. r²SCAN relaxed the cells to zero pressure, though a cube keeps a shear stress of about 1 GPa, and aged them: it put a vacancy (neutral, and +2) or a proton at each O, or a hydride beside each metal atom, relaxed, undid that and relaxed again, and kept any form that was over 0.04 eV lower with no O–O or metal–metal bond. A wider search can still find lower ones. A sputtered or ALD film isn't made so, and its structure may differ.", "known_errors": "At 14 sites of seven such defects in two compositions, r²SCAN's search was repeated with about twice the starts and paths. Two, of F and Cl in an O's place, found lower starts and hadn't ended. Of the others' 14 lowest barriers, eight stayed within 0.05 eV, and six fell, by 3 to 23%, so a lower hop is often missed. Converged again in cells four times as large, in r²SCAN at the lower cutoff, 13 barriers moved by 0.06 eV (root mean square; 4% of their mean), and one of them by about 20%. Another, which moves 26 atoms, didn't converge there. At the same structures, 94 r²SCAN barriers, none of them O₂'s, differed in VASP by 0.05 eV (root mean square; 4% of their mean), and the oxide ion's by 9%. Against the RPA at the same structures, 131 barriers of F, Cl, N₂ and the oxide ion differed by 8% in r²SCAN, 4% in HSE06, 5% in DD-PBE0 and 14% in HISS (root mean squares, over their mean of 1.3 eV). These defects' prefactors weren't tested, and nor was the harmonic approximation.", "lab_check": "We know of no measured barrier or rate that is surely this defect's, so these values are unchecked.", "cell": {"atoms": "In12 Zn60 O78", "side_Å": 12.31, "film's_density_g/cm³": 5.92}, "site": "cell 1, site 141, an O that was chosen at random, apart from its cell's others", "charges": [{"charge": "−1", "start": {"it_is": "a chloride ion", "its_anions": [{"atom": "Cl", "its_metals_(and_how_many_O_each_has)": "Zn at 2.29 Å (3 O), In at 2.73 Å (5 O)", "Bader_charge_e": -0.67}]}, "search": "21 relaxations at neighbouring places, 43 NEBs and 29 saddles, some of which may be the same", "hops": [{"hop": "Cl moves to another place", "its_move_Å": 1.71, "its_metals": {"kept": "none", "lost": "InZn", "gained": "InZn2"}, "saddles_on_the_way": 2, "film's_change": {"furthest_move": "O by 3.34 Å", "move_over_0.5_Å": "2 O, 1 Cl and 1 Zn", "bonds_broken": "2 In–O and 5 Zn–O", "bonds_made": "1 In–O and 4 Zn–O"}, "saddle": {"its_unstable_mode_moves_most": "O", "its_anions": [{"atom": "Cl", "its_metals_(and_how_many_O_each_has)": "Zn at 2.36 Å (3 O), Zn at 2.47 Å (4 O), Zn at 2.54 Å (4 O)", "Bader_charge_e": -0.66}], "moving_O's_metals": "Zn at 2.00 Å (4 O), Zn at 2.14 Å (4 O), In at 2.22 Å (6 O), Zn at 2.40 Å (4 O)", "atoms_within_3.5_Å_of_the_moving_O_xyz": "O 0.00 0.00 0.00; Zn -0.94 -1.70 -0.45; Zn -1.84 0.83 0.71; In 0.77 2.06 0.36; Zn 1.21 -1.52 1.40; O -2.47 -0.91 0.44; O -0.48 2.30 -1.42; Cl 2.60 -0.74 -0.49; In -0.16 0.76 -2.69; O -0.85 1.98 1.90; O 0.20 -2.99 0.54; Zn 0.32 1.06 3.14; O 0.67 -0.89 3.23; O 1.93 1.79 2.26"}, "end": {"it_is": "a chloride ion", "its_anions": [{"atom": "Cl", "its_metals_(and_how_many_O_each_has)": "Zn at 2.27 Å (3 O), Zn at 2.59 Å (3 O), In at 2.67 Å (4 O)", "Bader_charge_e": -0.67}]}, "end_over_the_start_eV": {"r²SCAN": 1.15, "HSE06": 1.16, "DD-PBE0": 1.16, "HISS": 1.16, "HSE06, relaxed": 1.15}, "barrier_eV": {"r²SCAN": 1.49, "HSE06": 1.59, "DD-PBE0": 1.6, "HISS": 1.82, "HSE06, relaxed": 1.59}, "barrier's_range_across_methods": {"eV": 0.33, "percent_of_their_mean": 20}, "notes": ["It has no rates, as the start or the saddle has another imaginary mode, or the saddle none."]}, {"hop": "Cl moves to another place", "its_move_Å": 4.54, "its_metals": {"kept": "none", "lost": "InZn", "gained": "InZn3"}, "saddles_on_the_way": 5, "at_the_highest": "a rearrangement on the way", "film's_change": {"furthest_move": "Cl by 4.54 Å", "move_over_0.5_Å": "1 Cl, 11 O, 3 In and 11 Zn", "bonds_broken": "3 In–O and 14 Zn–O", "bonds_made": "2 In–O and 10 Zn–O"}, "saddle": {"its_unstable_mode_moves_most": "O", "its_anions": [{"atom": "Cl", "its_metals_(and_how_many_O_each_has)": "Zn at 2.31 Å (3 O), In at 2.70 Å (5 O), In at 2.93 Å (5 O)", "Bader_charge_e": -0.68}], "moving_O's_metals": "Zn at 1.93 Å (5 O), Zn at 1.97 Å (4 O), Zn at 1.97 Å (4 O)", "atoms_within_3.5_Å_of_the_moving_O_xyz": "O 0.00 0.00 0.00; Zn -1.85 0.54 0.02; Zn 0.59 1.85 0.32; Zn -0.13 -1.62 -1.13; O -2.17 -1.10 -1.16; Zn 0.41 0.92 -2.64; Zn 1.37 -1.96 1.52; O 1.38 2.07 -1.39; O 0.81 -2.99 -0.02; O -1.28 2.78 0.70; O 0.80 2.07 2.22; O 2.06 -0.27 -2.38; O 2.36 -0.47 2.27; Zn 3.03 0.90 -1.18; Zn 0.97 0.45 3.22; O -3.12 -0.22 1.34; O -0.46 -2.45 2.45", "imaginary_wavenumber_cm⁻¹": 43}, "end": {"it_is": "a chloride ion", "its_anions": [{"atom": "Cl", "its_metals_(and_how_many_O_each_has)": "Zn at 2.40 Å (3 O), In at 2.49 Å (5 O), Zn at 2.77 Å (4 O), Zn at 2.80 Å (4 O)", "Bader_charge_e": -0.67}]}, "end_over_the_start_eV": {"r²SCAN": 0.61, "HSE06": 0.49, "DD-PBE0": 0.48, "HISS": 0.34, "HSE06, relaxed": 0.48}, "barrier_eV": {"r²SCAN": 1.79, "HSE06": 1.8, "DD-PBE0": 1.8, "HISS": 1.89}, "barrier's_range_across_methods": {"eV": 0.1, "percent_of_their_mean": 6}, "zero-point_change_eV": -0.01, "other_saddles_that_slow_it": [{"over_r²SCAN's_highest_eV": {"r²SCAN": -0.01, "HSE06": -0.04, "DD-PBE0": -0.04, "HISS": -0.12}, "imaginary_wavenumber_cm⁻¹": 67, "zero-point_change_eV": 0.01, "prefactor_THz": {"100 °C": 16.0, "250 °C": 18.0, "400 °C": 19.0}}], "rates": {"100 °C": {"prefactor_THz": 11.0, "log10_of_the_rate_per_second": {"r²SCAN": -11.3, "HSE06": -11.3, "DD-PBE0": -11.3, "HISS": -12.5}, "range_in_decades": 1.2}, "250 °C": {"prefactor_THz": 11.0, "log10_of_the_rate_per_second": {"r²SCAN": -4.4, "HSE06": -4.4, "DD-PBE0": -4.4, "HISS": -5.2}, "range_in_decades": 0.8}, "400 °C": {"prefactor_THz": 11.0, "log10_of_the_rate_per_second": {"r²SCAN": -0.5, "HSE06": -0.5, "DD-PBE0": -0.5, "HISS": -1.1}, "range_in_decades": 0.6}}, "notes": ["At the saddle, a run in relaxed HSE06 failed.", "Its rates count the other saddle given too, while the barrier and the prefactor beside them are those of r²SCAN's highest alone. A height over it is from single points at both saddles, as the search left them, with spin tested only at a narrow gap.", "Much of the cell rearranges on the way, so its barrier and prefactor may depend strongly on the cell's size."]}], "barriers_of_the_other_hops_that_were_found,_in_r²SCAN_at_the_lower_cutoff_eV": [2.07, 2.19, 2.23, 2.67, 2.69, 2.74]}], "note_on_the_runs": "A run of rough relaxations has up to four, with the time of all and the steps of the longest.", "run_times": ["rough r²SCAN relaxations of a search, in our DFT code, 6 runs (151 atoms): 145 to 773 s each on 4 vCPUs (AMD EPYC, AMD EPYC 9755, Intel Xeon).", "rough r²SCAN bands, with their saddles and descents, in our DFT code, 43 runs (151 atoms): 124 to 2,344 s each on 4 vCPUs (AMD EPYC, AMD EPYC 9755, Intel Xeon).", "r²SCAN saddle search and single point, in our DFT code, 2 runs (151 atoms): 226 to 289 s each on 8 vCPUs (AMD EPYC 9755).", "single points in HSE06, DD-PBE0, HISS, with the search for lower states, in our DFT code, 4 runs (151 atoms): 40 to 63 s each on one H100.", "HSE06 saddle search and single point, in our DFT code (151 atoms): 22 s on one H100.", "r²SCAN relaxation and single point, in our DFT code, 2 runs (151 atoms): 217 to 239 s each on 8 vCPUs (AMD EPYC 9755).", "HSE06 relaxation and single point, in our DFT code, 2 runs (151 atoms): 20 s each on one H100.", "the whole cell's rough r²SCAN force constants, by finite differences, in our DFT code, 4 runs (151 atoms): 138 to 171 s each on one H100.", "single points in r²SCAN, HSE06, DD-PBE0, HISS, with the search for lower states, in our DFT code, 2 runs (151 atoms): 37 to 57 s each on one H100."]}